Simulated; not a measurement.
{"series": "Adsorption of H2O on AlN(10-10)", "what_changes": "how the surface is ended", "about": "These values are gathered from the members' own records, and the series may have further members that aren't given here. A pair of members is compared in the methods that have both. The methods disagree on it if two put it in opposite orders, each by more than any stated margin, and it's otherwise too close to tell if one is within that margin. Signs are counted likewise. A percentage is null where the mean size is within the margin. Agreement between methods doesn't show that they're right.", "quantities": [{"quantity": "adsorption energy, in eV", "methods_and_checks": ["Plane-wave PAW DFT, with one adsorbate in a periodic slab's cell. A learned potential proposed the poses, r²SCAN+rVV10 relaxed the best, and the other functionals took its lowest structure, which they relaxed again on metals and left as it was elsewhere, so another form may be lower in them. Each value is for the lowest structure found in which the adsorbate stays whole, counted from the clean slab and the free adsorbate, and is negative for binding. A member that reacted in every start, or in effect in its lowest structure, is missing. Reactions weren't searched for and no barrier was calculated, so a member with no remark on a lower product may be only metastable too. Members can also differ in their cell, as each one's coverage shows, and unlike surfaces in their slab's thickness and in how fully they're ended."], "members": [{"member": "AlN(10-10), with one F on each top Al and one H on each top N", "note": "1.1 per nm²; hydrogen-bonded; its class is unchecked against measurements", "r²SCAN+rVV10": -0.69, "rev-vdW-DF2": -0.6, "RPBE-D3": -0.58, "HSE06-D3": -0.63, "ωB97M-V": -0.67}, {"member": "AlN(10-10), with one NH₂ on each top Al and one H on each top N", "note": "1.1 per nm²; hydrogen-bonded; its class is unchecked against measurements", "r²SCAN+rVV10": -0.58, "rev-vdW-DF2": -0.49, "RPBE-D3": -0.54, "HSE06-D3": -0.53, "ωB97M-V": -0.53}, {"member": "AlN(10-10), with one OH on each top Al and one H on each top N", "note": "1.1 per nm²; hydrogen-bonded; counted from a metastable form of the clean slab; its class is unchecked against measurements", "r²SCAN+rVV10": -0.6, "rev-vdW-DF2": -0.54, "RPBE-D3": -0.47, "HSE06-D3": -0.56, "ωB97M-V": -0.55}], "agreement": {"margin": 0.05, "all methods": {"on_each_member's_sign": {"agree": 3, "disagree": 0}, "on_each_pair's_order": {"agree": 1, "disagree": 0, "too_close_to_tell": 2}}, "rev-vdW-DF2 against r²SCAN+rVV10": {"on_each_member's_sign": {"agree": 3, "disagree": 0}, "on_each_pair's_order": {"agree": 2, "disagree": 0, "too_close_to_tell": 1}, "mean_difference": 0.08, "mean_absolute_difference_as_percent_of_the_mean_size": 12.8, "mean_absolute_difference_in_changes_between_members_as_percent_of_their_mean_size": 27.3}, "RPBE-D3 against r²SCAN+rVV10": {"on_each_member's_sign": {"agree": 3, "disagree": 0}, "on_each_pair's_order": {"agree": 1, "disagree": 0, "too_close_to_tell": 2}, "mean_difference": 0.0933, "mean_absolute_difference_as_percent_of_the_mean_size": 15.0, "mean_absolute_difference_in_changes_between_members_as_percent_of_their_mean_size": 81.8}, "HSE06-D3 against r²SCAN+rVV10": {"on_each_member's_sign": {"agree": 3, "disagree": 0}, "on_each_pair's_order": {"agree": 2, "disagree": 0, "too_close_to_tell": 1}, "mean_difference": 0.05, "mean_absolute_difference_as_percent_of_the_mean_size": 8.0, "mean_absolute_difference_in_changes_between_members_as_percent_of_their_mean_size": 18.2}, "ωB97M-V against r²SCAN+rVV10": {"on_each_member's_sign": {"agree": 3, "disagree": 0}, "on_each_pair's_order": {"agree": 2, "disagree": 0, "too_close_to_tell": 1}, "mean_difference": 0.04, "mean_absolute_difference_as_percent_of_the_mean_size": 6.4, "mean_absolute_difference_in_changes_between_members_as_percent_of_their_mean_size": 27.3}}}]}